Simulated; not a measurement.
{"formula": "Cu2BS3", "space_group": "Cc", "property": "Bader charges", "method": {"name": "r²SCAN, with Bader's analysis of the density", "program": "our DFT code", "known_error": "In our tests on over 100 crystals, our DFT code's and VASP's mean charges of an element differed by 0.01 e in the median, and by about 0.3 e at most, in perchlorates, where our DFT code's match a calculation with all the electrons."}, "notes": ["Sites are numbered by element in the order of the structure's list, and are given only where an element's atoms differ by 0.05 e or more.", "A Bader charge is not an oxidation state: in a salt it's usually smaller, and in an alloy it also counts how the atoms share the space.", "Our own script averages the atoms' charges, and gives any maximum of the density on a bond between two like atoms of a non-metal or metalloid to those atoms.", "Electrons between the atoms, as in an electride, count as an atom's unless the density has a maximum there."], "values": {"mean_charges_e": {"Cu": 0.6, "B": 1.57, "S": -0.92}, "charges_of_unlike_sites_e": {"S1": -0.9, "S2": -0.92, "S3": -0.95}, "mean_basin_volumes_Å3": {"Cu": 12.6, "B": 4.0, "S": 20.6}}, "structure": {"cell": {"a": 6.035, "b": 10.742, "c": 5.873, "beta": 107.24}, "sites": [["Cu", "4a", 0, 0.0911, 0], ["Cu", "4a", -0.0001, 0.2518, 0.5003], ["B", "4a", 0.0122, 0.4249, 0.0125], ["S", "4a", 0.3428, 0.4193, 0.1058], ["S", "4a", 0.3894, 0.2235, 0.6057], ["S", "4a", 0.3974, 0.0683, 0.1546]], "relaxed_in": "r²SCAN", "starting_structure": "a guess, made by putting other elements into another crystal's structure, and relaxing or resizing it with learned potentials"}, "ground_state": {"method": "r²SCAN", "program": "our DFT code", "energy_above_hull_meV_per_atom": 2, "magnetic_order": "none"}, "notes_on_the_results": {"notes": ["The remaining notes are on the crystal's structure and ground state.", "An estimate puts this formula's other structure higher. It rests on a stored DFT result in our DFT code's r²SCAN+rVV10, shifted by a fit to the scale of our DFT code's r²SCAN. Only the shift depends on a structure that a learned potential relaxed."]}, "run_times": {"this_property": ["Our DFT code, r²SCAN single point with Bader charges (12 atoms, 525 k-points): 26 s on 16 vCPUs (AMD EPYC)."]}}